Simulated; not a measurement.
{"formula": "KSr3PtO6", "space_group": "R-3c", "property": "magnetic ground state among collinear orders", "method": {"name": "r²SCAN", "program": "dft", "known_error": "On oxides and halides that come out as metals without a U in our tests, it told rightly whether a magnet has a net moment or is an antiferromagnet in 25 of 44, and gave moments to 32 of 38 that have no magnetic order. Its competing phases and elements may have used any of our builds. Put on one zero, their energies agreed within 0.13 meV per atom in nine of ten, but about one magnetic run in fifty ended in another state."}, "notes": ["The moments are spins alone, and a site's is that within a sphere whose radius is about 0.4 of its atom's shortest bond.", "The values with spin–orbit coupling rest on a further run, with no atom moved and the spins started along c. All the others leave it out.", "Without a U, r²SCAN can turn an insulating oxide or halide with moments into a metal.", "The magnetic orders were compared without spin–orbit coupling, which is strong on Pt, and can change which is lowest.", "r²SCAN can give a metal moments that are too large, or that the real one lacks, and can choose the wrong order."], "caution": "Some of these results are doubtful; see the notes after them.", "structure": {"cell": {"a": 9.587, "c": 12.313}, "sites": [["K", "6a", 0, 0, 0.25], ["Sr", "18e", 0.3627, 0, 0.25], ["Pt", "6b", 0, 0, 0], ["O", "36f", 0.0272, 0.1869, 0.4083]], "relaxed_in": "r²SCAN", "starting_structure": "a guess, made by putting other elements into another crystal's structure, and relaxing or resizing it with learned potentials"}, "values": {"magnetic_order": "ferromagnetic", "kind_of_order_is_decided_in_this_method": true, "net_moment_μB_per_formula_unit": 1.0, "magnetisation_T": 0.071, "site_moments_μB": {"Pt": 0.3, "O": 0.1}, "spin_polarisation_at_fermi_level_percent": -96, "with_spin_orbit": {"sizes_of_spin_moments_μB": {"Pt": 0.24}, "net_spin_moment_μB_per_formula_unit": 0.74}, "without_it_on_the_same_k_points": {"sizes_of_spin_moments_μB": {"Pt": 0.3}, "net_spin_moment_μB_per_formula_unit": 1.0}, "list_of_orders": [{"order": "parallel spins", "energy_meV_per_magnetic_atom": 0}, {"order": "spins opposed in 1/6 of the Pt–Pt pairs at 5.90 Å and 1/3 at 6.89 Å", "energy_meV_per_magnetic_atom": 8.7}, {"order": "spins opposed in 1/3 of the Pt–Pt pairs at 5.90 Å and 2/3 at 6.89 Å", "energy_meV_per_magnetic_atom": 21}, {"order": "spins opposed in half of the Pt–Pt pairs at 5.90 Å and 1/3 at 6.89 Å", "energy_meV_per_magnetic_atom": 24}]}, "ground_state": {"method": "r²SCAN", "program": "dft", "energy_above_hull_meV_per_atom": 7}, "notes_on_the_results": {"notes": ["By their coarse meshes of k-points, the list's energies can be several meV off.", "The polarisation is averaged over about 0.1 eV, and is negative since it favours the minority spin.", "This is the lowest state found from ten collinear starts. The list's distances and energies, per Pt, are from rougher runs with fewer k-points, on the structure relaxed from parallel spins. With the two compared states relaxed and with the full k-points, the best other state of short period (spins opposed in 1/3 of the pairs at 5.90 Å and 2/3 at 6.89 Å) lies 18.7 meV per Pt higher. An order that turns over less often, as with two layers up and two down, or unevenly, as with one spin in four, lies closer to parallel spins, at +9.1 meV per Pt with the full k-points, but isn't counted as the best other state. The list leaves out further states, from +31 up.", "The Pt ions lie on a symmetry axis and, by a rough count from the net moment, may have their d level partly filled. Uniform strains that split it led to no clearly lower state, but no run started from a Jahn–Teller distortion that alternates from ion to ion. So r²SCAN could have missed a gap that needs such a distortion, or an order of the orbitals or charges.", "The ground state's Fermi level lies about 0.2 eV below a gap of about 2.5 eV, with 2 holes between them for every 22 atoms. The majority spin has a gap of 2.82 eV, with the Fermi level within 0.05 eV of its lower edge."]}}